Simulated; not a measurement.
{"formula": "Cs5H3At2", "space_group": "C2/m", "property": "effective masses", "method": {"name": "r²SCAN+rVV10 without spin–orbit coupling or phonons, as the bare bands' conductivity masses, averaged over each edge's carriers at 300 K", "program": "The DFT code and BoltzTraP2 26.3.1"}, "notes": ["A carrier's mass is the harmonic mean over directions.", "The distance to the next band is the least at one k-point, among the states within 0.1 eV of the edge.", "Spin–orbit coupling on its heavy atoms can change the masses markedly.", "Coordinates of k are in the reciprocal axes of the conventional cell.", "The remaining notes are on the crystal's structure and ground state.", "Nearly all the compounds of At from which the hull is built are copies of like elements' compounds, so a missing competing phase is likelier than usual.", "Spin–orbit coupling, left out unless a result names it, is strong in At. In our r²SCAN tests it raised four astatides' formation energies by 0.2 eV per At atom, lowered KAtF₄'s by as much, and narrowed the astatides' gaps by up to 0.9 eV.", "The gap in r²SCAN+rVV10 is typically 20 to 30% too narrow, by our tests."], "caution": "Some of these results are doubtful; see the notes after them.", "values": {"electron_mass_mₑ": 0.72, "electron_masses_by_direction_mₑ": {"at 12° from a": 0.53, "along b": 0.62, "at 12° from the normal to the ab plane": 1.5}, "electron_density_of_states_mass_mₑ": 0.78, "effective_density_of_conduction_states_at_300_K_per_cm3": 1.7e+19, "conduction_bottom_at": "zone-boundary point k = (1, 0, −0.5)", "distance_to_the_next_conduction_band_eV": 0.28, "hole_mass_mₑ": 5.6, "hole_masses_by_direction_mₑ": {"along b": 3.0, "at 10° from the normal to the bc plane": 5.8, "at 10° from c": 43}, "hole_density_of_states_mass_mₑ": 6.0, "effective_density_of_valence_states_at_300_K_per_cm3": 3.7e+20, "valence_top_at": "zone-boundary point k = (0.5, 0.5, 0)", "distance_to_the_next_valence_band_eV": 0.19}, "structure": {"cell": {"a": 16.906, "b": 5.069, "c": 12.035, "beta": 124.05}, "sites": [["Cs", "2a", 0, 0, 0], ["Cs", "4i", 0.0691, 0, 0.4051], ["Cs", "4i", 0.3136, 0, 0.1751], ["H", "2d", 0, 0.5, 0.5], ["H", "4i", 0.1172, 0, 0.8792], ["At", "4i", 0.324, 0, 0.73]], "relaxed_in": "r²SCAN+rVV10", "starting_structure": "a guess, made by putting other elements into another crystal's structure, with its cell estimated from like compounds, by learned potentials and a fit to DFT's volumes"}, "ground_state": {"method": "r²SCAN+rVV10", "program": "dft", "energy_above_hull_meV_per_atom": 37, "magnetic_order": "none"}, "notes_on_the_results": {"on_the_method": {"known_error": "We have no test on bands as narrow as its holes', whose masses depend strongly on the functional, and whose real carriers often hop as small polarons, while in our tests the electrons' masses of 12 semiconductors were 8% off HSE06's."}}, "run_times": {"this_property": ["r²SCAN+rVV10 single point with band energies, 5 runs (10 atoms, 24 k-points): from 19 s (bands at 40 k-points) to 61 s (bands at 320 k-points) on 16 vCPUs (Intel Xeon), summing to 3.5 min.", "BoltzTraP2, band interpolation and Boltzmann transport (10 atoms, 5 bands, 537 irreducible k-points): 4 s on 4 vCPUs (AMD EPYC).", "Together these used 57 vCPU-minutes."]}}